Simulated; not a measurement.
{"material": "R-3m Ca₂AsI(10-14) on Pnma AlO₂H(100)", "family": "junctions of semiconductors and insulators", "design": {"substrate": "AlO2H", "film": "Ca2AsI", "fit": 1}, "method": "One abrupt interface between two stoichiometric slabs in vacuum, at 0 K, with the film strained to the substrate. Indices are on the axes of each space group's standard setting. Each crystal was relaxed beforehand in r²SCAN+rVV10 in VASP. The learned potential PET-MAD ranked its faces and endings, and with D3 chose the arrangement, and but for magnetic metals and some other magnets set the film's thinning and inner displacements and each slab's far face, which DFT holds as they are. r²SCAN+rVV10 in our DFT code (PAW, 480 eV, dipole correction) relaxed up to 6 Å on each side of the interface, and the same atoms of each slab alone, for up to three pairs of endings. The values are those of the pair with the highest work of separation less the cost of its two cuts, which is the potential's less what the bare slabs gain in DFT. Band edges are those of the unstrained bulk crystals in HSE06, plus any spin–orbit shift from r²SCAN in VASP, lined up by the atoms' potentials in each slab's middle, and followed to the interface along any field there.", "check_against_measurements": {"summary": "The valence offsets were compared with published measurements on 103 pairs, whatever face was measured, and the conduction offsets on 40, many of them derived from measured gaps. They were 0.91 and 0.93 eV off (root mean square). Half of the valence offsets were within 0.38 eV, but 19 missed by over 1 eV, and the worst by 3.9 eV. Sorted afterwards, those with a face that is said to be made neutral by a partly filled plane, or with a warning of a field, did no better than predicting no change, and those with a gap of over 6 eV were about 1.2 eV off. The work and the dipole are unchecked. About a fifth of the library was added after this comparison: most of its magnets, ordered alloys and semimetals, every crystal of over 24 atoms, and those with Pr, Nd or a noble gas.", "properties": {"valence offset": {"bar": "missed, with a mean error in a change of 0.92 eV, against a bar of 0.35 and 1.76 for predicting no change", "least_change_taken_as_resolved": "0.95 eV"}, "conduction offset": {"bar": "missed, with a mean error in a change of 0.70 eV, against a bar of 0.35 and 1.42 for predicting no change", "least_change_taken_as_resolved": "0.95 eV"}}}, "known_limit": "Our DFT code often warns that a k-mesh, which is shifted off Γ, lacks the crystal's symmetry. For 107 bulk crystals with that warning, the HSE06 gaps were within 0.1 eV of VASP's. Its effect on the slabs is untested.", "warnings": ["Nothing tests how far the two crystals would react in time, or whether this interface could be grown. Other faces, endings or oxygen contents can give very different values."], "substrate": {"formula": "AlO2H", "space_group": "Pnma", "lattice_lengths_A": [9.377, 2.834, 4.359], "face": "(100)", "cells_in_the_ending": 1, "outer_planes_before_relaxing": "O, H at 0.3 Å, Al at 0.8 Å, O at 1.4 Å", "on_the_relaxed_bare_face": "each element's outermost atom lies at a depth of 0.0 Å for H, 0.2 Å for O and 1.2 Å for Al", "hse06_gap_eV": 7.85, "r2scan_rvv10_gap_without_spin_orbit_coupling_eV": 6.74, "spin_orbit_coupling_included": false, "bare_ionisation_energy_eV": 7.9, "bare_electron_affinity_eV": 0.05}, "film": {"formula": "Ca2AsI", "space_group": "R-3m", "lattice_lengths_A": [4.372, 4.372, 22.211], "face": "(10-14)", "cells_in_the_ending": 1, "outer_planes_before_relaxing": "CaAsI, Ca at 0.5 Å", "on_the_relaxed_bare_face": "each element's outermost atom lies at a depth of 0.0 Å for I, 0.0 Å for Ca and 0.1 Å for As", "note": "The lattice lengths are the unstrained crystal's, and the bare levels the strained film's.", "hse06_gap_eV": 2.1, "r2scan_rvv10_gap_without_spin_orbit_coupling_eV": 1.8, "spin_orbit_coupling_included": true, "bare_ionisation_energy_eV": 4.19, "bare_electron_affinity_eV": 2.09}, "fit": "2 cells of Ca₂AsI(10-14) on 6 of AlO₂H(100), with [1-210] along [010], in 74.1 Å² and 240 atoms; the film is strained by −2.7% and −2.8% in the plane and +1.5% along its normal", "values": {"valence_offset_eV": 4.28, "conduction_offset_eV": -1.47, "work_of_separation_J_per_m2": 0.76, "shortest_distance_across_A": 2.32, "interface_dipole_eV": 0.57, "alignment": "straddling (type I), with the lower conduction edge in Ca₂AsI and the higher valence edge in Ca₂AsI"}, "standard_errors": {}, "definitions": {"valence_offset_eV": "The film's valence edge less the substrate's.", "conduction_offset_eV": "The film's conduction edge less the substrate's.", "work_of_separation_J_per_m2": "The energy to part the interface into two relaxed slabs, with the film still strained.", "shortest_distance_across_A": "The shortest distance between an atom of the substrate and one of the film.", "interface_dipole_eV": "How far joining raises the film's levels against the substrate's, from where a common vacuum level puts them."}, "search": ["the learned potential PET-MAD, with D3's dispersion, relaxed 32 placings, and has a work of separation of 0.81 J/m² for this one", "AlO₂H ends, before relaxing and in one cell of its face, in O, H at 0.3 Å, Al at 0.8 Å, O at 1.4 Å", "Ca₂AsI ends, before relaxing and in one cell of its face, in CaAsI, Ca at 0.5 Å"], "other_endings": [], "bonding": "shortest distance across 2.32 Å (As–H, the film's atom first); contacts within 1.17 times their covalent radii and 0.7 Å of both atoms' shortest: Ca–O 5.4 per nm² at 2.36–2.54 Å, Ca–Al 1.3 per nm² at 3.22 Å", "structure": {"cell_A": [[8.502, 0.0, 0.0], [0.0, 8.719, 0.0], [0.0, 0.0, 50.4]], "symbols": "O H Al O O Al H O O H Al O O Al H O O H Al O O Al H O O H Al O O Al H O O H Al O O Al H O O H Al O O Al H O O H Al O O Al H O O H Al O O Al H O O H Al O O Al H O O H Al O O Al H O O H Al O O Al H O O H Al O O Al H O O H Al O O Al H O O H Al O O Al H O O H Al O O Al H O O H Al O O Al H O O H Al O O Al H O O H Al O O Al H O O H Al O O Al H O O H Al O O Al H O O H Al O O Al H O O H Al O O Al H O O H Al O O Al H O O H Al O O Al H O Ca As I Ca Ca As I Ca Ca As I Ca Ca As I Ca Ca As I Ca Ca As I Ca Ca As I Ca Ca As I Ca Ca As I Ca Ca As I Ca Ca As I Ca Ca As I Ca", "substrate_atoms": 192, "positions_from_the_learned_potential_A": [[0.71, 0.56, 7.1], [0.71, 1.53, 7.07], [2.13, 4.17, 8.11], [0.71, 3.04, 8.51], [2.13, 0.9, 9.55], [0.71, 1.98, 10.02], [2.12, 3.99, 10.55], [2.13, 3.04, 10.87], [0.71, 1.31, 11.89], [0.71, 0.37, 12.23], [2.13, 2.38, 12.73], [0.71, 3.46, 13.24], [2.13, 1.28, 14.22], [0.71, 0.2, 14.73], [2.13, 2.55, 15.23], [2.13, 3.49, 15.57], [0.71, 0.87, 16.58], [0.71, 1.81, 16.92], [2.13, 4.16, 17.42], [0.71, 3.08, 17.93], [2.13, 0.9, 18.91], [0.71, 1.98, 19.42], [2.13, 3.99, 19.92], [2.13, 3.05, 20.26], [0.7, 1.32, 21.3], [0.7, 0.37, 21.61], [2.12, 2.38, 22.1], [0.71, 3.46, 22.65], [2.13, 1.32, 23.62], [0.72, 0.2, 24.06], [2.19, 2.72, 24.71], [2.21, 3.67, 24.98], [0.71, 4.92, 7.1], [0.71, 5.89, 7.07], [2.13, 8.53, 8.11], [0.71, 7.4, 8.51], [2.13, 5.26, 9.55], [0.71, 6.34, 10.02], [2.12, 8.35, 10.55], [2.13, 7.4, 10.87], [0.71, 5.67, 11.89], [0.71, 4.73, 12.23], [2.13, 6.74, 12.73], [0.71, 7.82, 13.24], [2.13, 5.64, 14.22], [0.71, 4.56, 14.73], [2.13, 6.91, 15.23], [2.13, 7.85, 15.57], [0.71, 5.23, 16.58], [0.71, 6.17, 16.92], [2.13, 8.52, 17.42], [0.71, 7.44, 17.93], [2.13, 5.26, 18.91], [0.71, 6.34, 19.42], [2.13, 8.35, 19.92], [2.13, 7.41, 20.26], [0.7, 5.68, 21.3], [0.71, 4.74, 21.63], [2.12, 6.74, 22.11], [0.7, 7.82, 22.64], [2.13, 5.65, 23.58], [0.74, 4.59, 24.1], [2.01, 7.32, 25.51], [2.14, 8.21, 25.09], [3.54, 0.56, 7.1], [3.54, 1.53, 7.07], [4.96, 4.17, 8.11], [3.54, 3.04, 8.51], [4.96, 0.9, 9.55], [3.54, 1.98, 10.02], [4.96, 3.99, 10.55], [4.96, 3.04, 10.87], [3.54, 1.31, 11.89], [3.54, 0.37, 12.23], [4.96, 2.38, 12.73], [3.54, 3.46, 13.24], [4.96, 1.28, 14.22], [3.54, 0.2, 14.73], [4.96, 2.55, 15.23], [4.96, 3.49, 15.57], [3.54, 0.87, 16.58], [3.54, 1.81, 16.92], [4.96, 4.16, 17.42], [3.54, 3.08, 17.93], [4.96, 0.9, 18.91], [3.54, 1.98, 19.42], [4.96, 3.99, 19.92], [4.96, 3.05, 20.26], [3.54, 1.31, 21.27], [3.54, 0.36, 21.58], [4.97, 2.38, 22.1], [3.54, 3.44, 22.55], [4.95, 1.32, 23.63], [3.54, 0.16, 24.03], [4.89, 2.72, 24.71], [4.88, 3.67, 24.98], [3.54, 4.92, 7.1], [3.54, 5.89, 7.07], [4.96, 8.53, 8.11], [3.54, 7.4, 8.51], [4.96, 5.26, 9.55], [3.54, 6.34, 10.02], [4.96, 8.35, 10.55], [4.96, 7.4, 10.87], [3.54, 5.67, 11.89], [3.54, 4.73, 12.23], [4.96, 6.74, 12.73], [3.54, 7.82, 13.24], [4.96, 5.64, 14.22], [3.54, 4.56, 14.73], [4.96, 6.91, 15.23], [4.96, 7.85, 15.57], [3.54, 5.23, 16.58], [3.54, 6.17, 16.92], [4.96, 8.52, 17.42], [3.54, 7.44, 17.93], [4.96, 5.26, 18.91], [3.54, 6.34, 19.42], [4.96, 8.35, 19.92], [4.96, 7.41, 20.26], [3.54, 5.68, 21.26], [3.54, 4.73, 21.55], [4.96, 6.74, 22.11], [3.54, 7.81, 22.6], [4.96, 5.65, 23.58], [3.54, 4.57, 23.93], [5.08, 7.31, 25.5], [4.94, 8.21, 25.09], [6.38, 0.56, 7.1], [6.38, 1.53, 7.07], [7.79, 4.17, 8.11], [6.38, 3.04, 8.51], [7.79, 0.9, 9.55], [6.38, 1.98, 10.02], [7.79, 3.99, 10.55], [7.79, 3.04, 10.87], [6.38, 1.31, 11.89], [6.38, 0.37, 12.23], [7.79, 2.38, 12.73], [6.38, 3.46, 13.24], [7.79, 1.28, 14.22], [6.38, 0.2, 14.73], [7.79, 2.55, 15.23], [7.79, 3.49, 15.57], [6.38, 0.87, 16.58], [6.38, 1.81, 16.92], [7.79, 4.16, 17.42], [6.38, 3.08, 17.93], [7.79, 0.9, 18.91], [6.38, 1.98, 19.42], [7.79, 3.99, 19.92], [7.79, 3.05, 20.26], [6.39, 1.32, 21.3], [6.38, 0.38, 21.62], [7.79, 2.4, 22.13], [6.38, 3.46, 22.65], [7.79, 1.33, 23.69], [6.36, 0.2, 24.07], [7.79, 2.72, 24.78], [7.79, 3.67, 25.06], [6.38, 4.92, 7.1], [6.38, 5.89, 7.07], [7.79, 8.53, 8.11], [6.38, 7.4, 8.51], [7.79, 5.26, 9.55], [6.38, 6.34, 10.02], [7.79, 8.35, 10.55], [7.79, 7.4, 10.87], [6.38, 5.67, 11.89], [6.38, 4.73, 12.23], [7.79, 6.74, 12.73], [6.38, 7.82, 13.24], [7.79, 5.64, 14.22], [6.38, 4.56, 14.73], [7.79, 6.91, 15.23], [7.79, 7.85, 15.57], [6.38, 5.23, 16.58], [6.38, 6.17, 16.92], [7.79, 8.52, 17.42], [6.38, 7.44, 17.93], [7.79, 5.26, 18.91], [6.38, 6.34, 19.42], [7.79, 8.35, 19.92], [7.79, 7.41, 20.26], [6.39, 5.68, 21.3], [6.37, 4.74, 21.63], [7.79, 6.74, 22.13], [6.38, 7.82, 22.64], [7.79, 5.68, 23.68], [6.35, 4.59, 24.1], [7.79, 7.13, 24.95], [7.79, 8.11, 25.1], [1.43, 0.72, 43.29], [3.55, 7.64, 43.24], [3.55, 3.23, 43.33], [5.68, 5.74, 42.97], [3.55, 7.42, 40.33], [5.68, 5.52, 40.08], [5.68, 1.17, 40.04], [3.55, 3.63, 39.84], [1.42, 5.34, 37.19], [3.55, 3.44, 36.93], [3.55, 7.8, 36.92], [5.68, 1.55, 36.66], [3.55, 3.26, 34.01], [5.68, 1.37, 33.75], [5.68, 5.73, 33.75], [3.55, 8.19, 33.48], [1.42, 1.19, 30.83], [3.55, 8.02, 30.58], [3.55, 3.68, 30.61], [5.66, 6.13, 30.25], [3.55, 7.87, 27.62], [1.43, 5.93, 27.32], [5.71, 1.64, 27.62], [3.55, 4.02, 27.09], [5.68, 0.72, 43.29], [7.8, 7.64, 43.24], [7.8, 3.23, 43.33], [1.42, 5.74, 42.97], [7.8, 7.42, 40.33], [1.43, 5.52, 40.08], [1.42, 1.17, 40.04], [7.8, 3.63, 39.84], [5.67, 5.34, 37.19], [7.8, 3.44, 36.93], [7.8, 7.8, 36.92], [1.42, 1.55, 36.66], [7.8, 3.26, 34.01], [1.42, 1.37, 33.75], [1.42, 5.73, 33.75], [7.8, 8.19, 33.48], [5.68, 1.19, 30.83], [7.8, 8.0, 30.6], [7.8, 3.7, 30.68], [1.43, 6.14, 30.25], [7.8, 7.84, 27.6], [5.67, 5.92, 27.32], [1.38, 1.64, 27.62], [7.8, 4.09, 27.38]], "relaxed_positions_A": [[0.71, 0.56, 7.1], [0.71, 1.53, 7.07], [2.13, 4.17, 8.11], [0.71, 3.04, 8.51], [2.13, 0.9, 9.55], [0.71, 1.98, 10.02], [2.12, 3.99, 10.55], [2.13, 3.04, 10.87], [0.71, 1.31, 11.89], [0.71, 0.37, 12.23], [2.13, 2.38, 12.73], [0.71, 3.46, 13.24], [2.13, 1.28, 14.22], [0.71, 0.2, 14.73], [2.13, 2.55, 15.23], [2.13, 3.49, 15.57], [0.71, 0.87, 16.58], [0.71, 1.81, 16.92], [2.13, 4.16, 17.42], [0.71, 3.08, 17.93], [2.13, 0.9, 18.91], [0.71, 1.98, 19.42], [2.13, 3.99, 19.92], [2.13, 3.05, 20.26], [0.7, 1.32, 21.29], [0.7, 0.37, 21.6], [2.12, 2.37, 22.11], [0.71, 3.45, 22.65], [2.14, 1.3, 23.62], [0.72, 0.18, 24.08], [2.19, 2.72, 24.72], [2.21, 3.67, 24.98], [0.71, 4.92, 7.1], [0.71, 5.89, 7.07], [2.13, 8.53, 8.11], [0.71, 7.4, 8.51], [2.13, 5.26, 9.55], [0.71, 6.34, 10.02], [2.12, 8.35, 10.55], [2.13, 7.4, 10.87], [0.71, 5.67, 11.89], [0.71, 4.73, 12.23], [2.13, 6.74, 12.73], [0.71, 7.82, 13.24], [2.13, 5.64, 14.22], [0.71, 4.56, 14.73], [2.13, 6.91, 15.23], [2.13, 7.85, 15.57], [0.71, 5.23, 16.58], [0.71, 6.17, 16.92], [2.13, 8.52, 17.42], [0.71, 7.44, 17.93], [2.13, 5.26, 18.91], [0.71, 6.34, 19.42], [2.13, 8.35, 19.92], [2.13, 7.41, 20.26], [0.7, 5.68, 21.28], [0.71, 4.74, 21.62], [2.12, 6.74, 22.12], [0.7, 7.81, 22.63], [2.13, 5.63, 23.56], [0.74, 4.58, 24.11], [2.01, 7.3, 25.52], [2.14, 8.19, 25.08], [3.54, 0.56, 7.1], [3.54, 1.53, 7.07], [4.96, 4.17, 8.11], [3.54, 3.04, 8.51], [4.96, 0.9, 9.55], [3.54, 1.98, 10.02], [4.96, 3.99, 10.55], [4.96, 3.04, 10.87], [3.54, 1.31, 11.89], [3.54, 0.37, 12.23], [4.96, 2.38, 12.73], [3.54, 3.46, 13.24], [4.96, 1.28, 14.22], [3.54, 0.2, 14.73], [4.96, 2.55, 15.23], [4.96, 3.49, 15.57], [3.54, 0.87, 16.58], [3.54, 1.81, 16.92], [4.96, 4.16, 17.42], [3.54, 3.08, 17.93], [4.96, 0.9, 18.91], [3.54, 1.98, 19.42], [4.96, 3.99, 19.92], [4.96, 3.05, 20.26], [3.55, 1.3, 21.26], [3.55, 0.36, 21.56], [4.97, 2.38, 22.11], [3.54, 3.43, 22.55], [4.95, 1.3, 23.61], [3.54, 0.14, 24.04], [4.89, 2.71, 24.73], [4.88, 3.67, 24.98], [3.54, 4.92, 7.1], [3.54, 5.89, 7.07], [4.96, 8.53, 8.11], [3.54, 7.4, 8.51], [4.96, 5.26, 9.55], [3.54, 6.34, 10.02], [4.96, 8.35, 10.55], [4.96, 7.4, 10.87], [3.54, 5.67, 11.89], [3.54, 4.73, 12.23], [4.96, 6.74, 12.73], [3.54, 7.82, 13.24], [4.96, 5.64, 14.22], [3.54, 4.56, 14.73], [4.96, 6.91, 15.23], [4.96, 7.85, 15.57], [3.54, 5.23, 16.58], [3.54, 6.17, 16.92], [4.96, 8.52, 17.42], [3.54, 7.44, 17.93], [4.96, 5.26, 18.91], [3.54, 6.34, 19.42], [4.96, 8.35, 19.92], [4.96, 7.41, 20.26], [3.54, 5.67, 21.25], [3.54, 4.72, 21.54], [4.97, 6.74, 22.12], [3.54, 7.8, 22.59], [4.96, 5.63, 23.56], [3.54, 4.56, 23.94], [5.08, 7.3, 25.52], [4.94, 8.18, 25.08], [6.38, 0.56, 7.1], [6.38, 1.53, 7.07], [7.79, 4.17, 8.11], [6.38, 3.04, 8.51], [7.79, 0.9, 9.55], [6.38, 1.98, 10.02], [7.79, 3.99, 10.55], [7.79, 3.04, 10.87], [6.38, 1.31, 11.89], [6.38, 0.37, 12.23], [7.79, 2.38, 12.73], [6.38, 3.46, 13.24], [7.79, 1.28, 14.22], [6.38, 0.2, 14.73], [7.79, 2.55, 15.23], [7.79, 3.49, 15.57], [6.38, 0.87, 16.58], [6.38, 1.81, 16.92], [7.79, 4.16, 17.42], [6.38, 3.08, 17.93], [7.79, 0.9, 18.91], [6.38, 1.98, 19.42], [7.79, 3.99, 19.92], [7.79, 3.05, 20.26], [6.38, 1.31, 21.29], [6.38, 0.37, 21.6], [7.79, 2.39, 22.15], [6.38, 3.45, 22.65], [7.79, 1.31, 23.68], [6.36, 0.18, 24.08], [7.79, 2.72, 24.79], [7.79, 3.67, 25.06], [6.38, 4.92, 7.1], [6.38, 5.89, 7.07], [7.79, 8.53, 8.11], [6.38, 7.4, 8.51], [7.79, 5.26, 9.55], [6.38, 6.34, 10.02], [7.79, 8.35, 10.55], [7.79, 7.4, 10.87], [6.38, 5.67, 11.89], [6.38, 4.73, 12.23], [7.79, 6.74, 12.73], [6.38, 7.82, 13.24], [7.79, 5.64, 14.22], [6.38, 4.56, 14.73], [7.79, 6.91, 15.23], [7.79, 7.85, 15.57], [6.38, 5.23, 16.58], [6.38, 6.17, 16.92], [7.79, 8.52, 17.42], [6.38, 7.44, 17.93], [7.79, 5.26, 18.91], [6.38, 6.34, 19.42], [7.79, 8.35, 19.92], [7.79, 7.41, 20.26], [6.39, 5.67, 21.28], [6.37, 4.73, 21.61], [7.79, 6.72, 22.15], [6.38, 7.82, 22.63], [7.79, 5.66, 23.66], [6.35, 4.58, 24.12], [7.79, 7.13, 25.0], [7.79, 8.11, 25.1], [1.42, 0.7, 43.29], [3.55, 7.61, 43.24], [3.55, 3.2, 43.33], [5.67, 5.72, 42.97], [3.55, 7.39, 40.33], [5.67, 5.5, 40.07], [5.67, 1.14, 40.03], [3.55, 3.61, 39.84], [1.42, 5.31, 37.18], [3.55, 3.42, 36.92], [3.55, 7.77, 36.92], [5.67, 1.52, 36.66], [3.55, 3.23, 34.01], [5.67, 1.34, 33.75], [5.67, 5.7, 33.74], [3.55, 8.17, 33.48], [1.42, 1.16, 30.85], [3.55, 7.99, 30.56], [3.55, 3.65, 30.58], [5.66, 6.12, 30.25], [3.55, 7.86, 27.64], [1.42, 5.92, 27.29], [5.71, 1.62, 27.59], [3.55, 4.01, 27.11], [5.67, 0.7, 43.29], [7.8, 7.61, 43.24], [7.8, 3.2, 43.33], [1.42, 5.72, 42.97], [7.8, 7.39, 40.33], [1.42, 5.5, 40.07], [1.42, 1.14, 40.03], [7.8, 3.61, 39.84], [5.67, 5.31, 37.18], [7.8, 3.42, 36.92], [7.8, 7.77, 36.92], [1.42, 1.52, 36.66], [7.8, 3.23, 34.01], [1.42, 1.34, 33.75], [1.42, 5.7, 33.74], [7.8, 8.17, 33.48], [5.68, 1.16, 30.85], [7.8, 7.98, 30.57], [7.8, 3.67, 30.65], [1.43, 6.12, 30.25], [7.8, 7.85, 27.62], [5.67, 5.92, 27.29], [1.39, 1.62, 27.59], [7.8, 4.06, 27.38]], "largest_force_eV_per_A": 0.149}, "notes_on_the_results": {"warnings": ["In the slab of Ca₂AsI, the elements' potentials have shifted from the bulk's by amounts that differ by 0.29 eV, and their mean places its edges."]}, "run_times": ["structure search with the learned potential PET-MAD and D3 (240 atoms): 1,318 s on 16 vCPUs (AMD EPYC).", "r²SCAN+rVV10 potentials and edges of a bulk crystal in our DFT code, 2 runs (4 to 16 atoms): 8 s each on 16 vCPUs (AMD EPYC).", "HSE06 band edges of a bulk crystal in our DFT code, 2 runs (4 to 16 atoms): 5 to 9 s each on 16 vCPUs (AMD EPYC).", "r²SCAN+rVV10 relaxation of a slab in our DFT code, 3 runs (48 to 240 atoms): 30 to 563 s each on 16 vCPUs (AMD EPYC, Intel Xeon).", "r²SCAN+rVV10 single point of a slab in our DFT code, 3 runs (48 to 240 atoms): 44 to 818 s each on 16 vCPUs (AMD EPYC)."]}